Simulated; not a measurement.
{"reaction": "MoH2(EtCp)2 + SiH4 → MoH(EtCp)2(SiH3) + H2", "what": "Silylation in the gas: the SiH3 of SiH4 takes the place of H on Mo, and that leaves with its H.", "abbreviations": {"EtCp": "ethylcyclopentadienyl, C7H9"}, "about": "One reaction of two uncharged molecules in the gas. The first is a precursor for atomic layer or chemical vapour deposition, a fragment of one or the product of its earlier exchanges, and the other a co-reactant, etchant, by-product or radical that it may meet. Such reactions run where doses overlap, and are only analogues of those on a surface. The reaction was listed by rule, so the same pair may react faster in another way, and its molecules may never have been made. Each is taken as a monomer, though some, such as BH3 and many of Al's, dimerise. Formulas show which atoms are joined, and no multiple bonds.", "method": {"program": "PySCF 2.15.1, in Gaussian basis sets with density fitting. Elements beyond Kr have scalar-relativistic core potentials, and lighter ones no relativity.", "search": "The learned potential OrbMol-v2 searched each molecule's shapes, conformers and spins. It sought the path from random guesses with the bonds half made, and by drawing the free molecules together, and followed each saddle down on both sides. Isomers of one complex are taken to interconvert freely.", "structures": "The lowest few forms of each molecule and the lowest path's saddles were relaxed in ωB97X-D3(BJ), in def2-TZVP with def2-SVP on C and H. So were that path's intermediates, and the reactants' complex and the deepest one where the potential binds them by over 34 kJ/mol, in one whole spin. That functional also gave the harmonic vibrations (by finite differences), the dipoles, the Mayer bond orders and the Hirshfeld charges, whose free atoms are spherical, spin-restricted Hartree–Fock ones.", "energies": "Single points on those structures in def2-TZVPD, with no counterpoise correction. ωB97M-V is the main method, and each molecule has the spin that is lowest in it. Open shells are unrestricted, and so is a singlet saddle, pair's complex or molecule with a partly filled d shell, where ωB97X-D3(BJ) finds that lower. Those states were tested for stability only in that functional, from which the others start. The d⁰ molecules of Cr, Ru and Os were tested too, unless a doubt says otherwise, but are taken as open shells only where all four functionals prefer that by 8 kJ/mol or more, since exact exchange favours it. Other singlet molecules are restricted and untested. r²SCAN has no exact exchange, and usually puts barriers too low. Spin–orbit coupling is left out, but for the levels of free O, OH and halogen atoms, which are from separate first-order PBE0 runs in our DFT code.", "thermal_terms": "Ideal gases at 1 bar, of rigid rotors with unscaled harmonic vibrations, each in one conformer. The entropy of modes under about 100 cm⁻¹ is damped by Grimme's formula. All the methods share these terms.", "rates": "Transition-state theory from the free reactants over each saddle, with Eckart's tunnelling. That is in series with their meeting, as hard spheres 5 Å across, and with the products' parting, by detailed balance with such a meeting (or for a single product, with its falling apart at kT/h). They're forward rates, in the limit of high pressure, with any complex in a steady state. An error of 10 kJ/mol changes one eightfold at 300 °C. The shared entropies' error can be tenfold too, and isn't in the spread."}, "known_errors": ["Against measurements on small molecules, ωB97M-V missed three of our five marks. Its reaction enthalpies are off by 7 kJ/mol on average (8%) in 27 cases with no transition metal, which passed, and by 20 (24%) in 14 with one, which missed. Its 16 rates of abstraction are off threefold on average, which passed. Its 12 other rates are off twentyfold, and their changes between like cases by 106%, which missed. The worst are its only two of transition metals: Ti(NMe2)4 with NH3 is ten million times too slow, for no known reason, and Fe(CO)4 with H2, which changes spin, 20,000 times too fast. Its 20 activation energies are off by 7 kJ/mol (42%), which missed. In that order CCSD(T), which lacks that Ti case, is off by 6%, 16%, elevenfold, eightfold and 21%. Four more cases have no calculated rate. Nearly all the rates are of silanes and germanes, and none is of Mo, W, Ru, Rh or Ir, nor of an exchange between centres, a silylation, an addition to an oxo or a transfer of O.", "In 47 random cases with a rate, most of them small, a separate search from other random starts gave one over ten times higher in 1 (2%), by 300,000 times, and over ten times lower in 2.", "DFT refines only the potential's lowest saddle for a stage, unless that fails. "], "molecules": {"MoH2(EtCp)2": {"spin": "singlet", "reacting_bonds": ["Mo–H 1.67 Å, order 0.84"], "charges_e": ["Mo +0.35"], "dipole_D": 0.99, "symmetry_number": 1}, "SiH4": {"spin": "singlet", "reacting_bonds": ["H–Si 1.48 Å, order 0.96"], "dipole_D": 0.0, "symmetry_number": 12}, "MoH(EtCp)2(SiH3)": {"spin": "singlet", "reacting_bonds": ["Mo–Si 2.48 Å, order 0.90"], "charges_e": ["Mo +0.32"], "dipole_D": 3.56, "symmetry_number": 1}, "H2": {"spin": "singlet", "reacting_bonds": ["H–H 0.76 Å, order 1.00"], "dipole_D": 0.0, "symmetry_number": 2}}, "reaction_enthalpy_at_298_K_kJ_mol": {"ωB97M-V": -31.2, "PW6B95-D3(BJ)": -40.3, "PBE0-D3(BJ)": -36.3, "r²SCAN-D4": -26.2, "range": "14.1 kJ/mol, 42% of their mean size", "signs": "agree"}, "of_which_zero_point_kJ_mol": -6.9, "reaction_entropy_at_298_K_J_mol_K": -37.8, "ωB97M-V_reaction_free_energy_at_1_bar_kJ_mol": {"100 °C": -17.2, "200 °C": -13.9, "300 °C": -11.0, "400 °C": -8.3}, "paths": [{"whole_spin": "singlet", "tries": 200, "path": "The lowest found. A lower one may exist.", "stages": [{"imaginary_mode_cm-1": "1008i", "enthalpy_over_the_free_reactants_at_298_K_kJ_mol": {"ωB97M-V": 201.0, "PW6B95-D3(BJ)": 177.6, "PBE0-D3(BJ)": 171.5, "r²SCAN-D4": 178.1, "range": "29.5 kJ/mol, 16% of their mean size", "signs": "agree"}, "of_which_zero_point_kJ_mol": 0.0, "entropy_at_298_K_J_mol_K": -164.8, "parting": ["Mo–H 1.80 Å, order 0.43", "H–Si 1.73 Å, order 0.55"], "forming": ["Mo–Si 2.65 Å, order 0.64", "H–H 1.29 Å, order 0.22"], "other_bonds_between_the_two": ["H–Si 1.78 Å, order 0.25"], "charge_on_the_first_reactants_atoms_e": 0.41, "structure_Å": "Mo 0.00 0.00 0.00; C 2.73 -2.82 0.33; H 3.49 -3.49 -0.10; H 2.82 -2.88 1.43; H 2.98 -1.78 0.03; C 1.33 -3.19 -0.15; H 1.29 -3.19 -1.25; H 1.09 -4.22 0.17; C 0.24 -2.29 0.37; C -1.00 -2.02 -0.29; H -1.29 -2.38 -1.27; C -1.83 -1.24 0.59; H -2.86 -0.93 0.41; C -1.07 -0.98 1.76; H -1.40 -0.40 2.61; C 0.20 -1.63 1.62; H 1.00 -1.61 2.36; C -1.86 2.51 2.49; H -2.40 1.69 1.99; H -2.07 3.42 1.92; H -2.28 2.64 3.50; C -0.36 2.24 2.56; H 0.16 3.12 2.98; H -0.14 1.41 3.26; C 0.27 1.94 1.22; C 1.57 1.34 1.03; H 2.21 0.97 1.82; C 1.86 1.34 -0.35; H 2.77 0.97 -0.82; C 0.73 1.88 -1.04; H 0.64 2.02 -2.12; C -0.24 2.28 -0.06; H -1.18 2.78 -0.25; H 1.08 -0.70 -1.04; H -0.39 -0.16 -1.75; Si -1.99 0.58 -1.65; H -2.95 -0.51 -2.00; H -1.88 1.84 -2.44; H -1.00 -0.11 -2.89; H -2.86 1.19 -0.51"}]}], "rates": {"°C": [100, 200, 300, 400], "log10_rate_constant_cm3_per_molecule_and_s": {"ωB97M-V": [-42.8, -36.8, -32.8, -30.0], "PW6B95-D3(BJ)": [-39.6, -34.2, -30.7, -28.2], "PBE0-D3(BJ)": [-38.7, -33.6, -30.1, -27.7], "r²SCAN-D4": [-39.6, -34.3, -30.7, -28.2], "range": [4.1, 3.2, 2.7, 2.3]}, "ωB97M-V_log10_chance_per_collision": [-33.4, -27.5, -23.5, -20.7], "ωB97M-V_limited_at_300_°C_by": "a saddle", "ωB97M-V_tunnelling_factor_at_the_highest_saddle": [2.1, 1.5, 1.3, 1.2]}, "run_times": ["search over shapes, conformers and spins, with the learned potential OrbMol-v2, 2 runs (35 to 38 atoms): 283 to 635 s each on 16 vCPUs (AMD EPYC, Intel Xeon).", "ωB97X-D3(BJ) relaxations and vibrations, and single points in four functionals, in PySCF, 2 runs (35 to 38 atoms): 4,807 to 7,896 s each on 16 vCPUs (AMD EPYC).", "search over shapes, conformers and spins, with the learned potential OrbMol-v2, 2 runs (2 to 5 atoms): 12 to 13 s each on 4 vCPUs (Intel Xeon).", "ωB97X-D3(BJ) relaxations and vibrations, and single points in four functionals, in PySCF, 2 runs (2 to 5 atoms): 8 to 24 s each on 4 vCPUs (AMD EPYC).", "search for a reaction's path, with the learned potential OrbMol-v2, 2 runs (40 atoms): 2,173 to 3,888 s each on 16 vCPUs (AMD EPYC).", "ωB97X-D3(BJ) saddle search and vibrations, and single points in four functionals, in PySCF (40 atoms): 10,700 s on 16 vCPUs (Intel Xeon)."]}